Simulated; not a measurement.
{"reaction": "TiCpCl3 + SiCl3 → TiCpCl2 + SiCl4", "what": "Abstraction in the gas: SiCl3 takes Cl from Ti.", "abbreviations": {"Cp": "cyclopentadienyl, C5H5"}, "about": "One reaction of two uncharged molecules in the gas. The first is a precursor for atomic layer or chemical vapour deposition, a fragment of one or the product of its earlier exchanges, and the other a co-reactant, etchant, by-product or radical that it may meet. Such reactions run where doses overlap, and are only analogues of those on a surface. The reaction was listed by rule, so the same pair may react faster in another way, and its molecules may never have been made. Each is taken as a monomer, though some, such as BH3 and many of Al's, dimerise. Formulas show which atoms are joined, and no multiple bonds.", "method": {"program": "PySCF 2.15.1, in Gaussian basis sets with density fitting. Elements beyond Kr have scalar-relativistic core potentials, and lighter ones no relativity.", "search": "The learned potential OrbMol-v2 searched each molecule's shapes, conformers and spins. It sought the path from random guesses with the bonds half made, and by drawing the free molecules together, and followed each saddle down on both sides. Isomers of one complex are taken to interconvert freely.", "structures": "The lowest few forms of each molecule and the lowest path's saddles were relaxed in ωB97X-D3(BJ), in def2-TZVP with def2-SVP on C and H. So were that path's intermediates, and the reactants' complex and the deepest one where the potential binds them by over 34 kJ/mol, in one whole spin. That functional also gave the harmonic vibrations (by finite differences), the dipoles, the Mayer bond orders and the Hirshfeld charges, whose free atoms are spherical, spin-restricted Hartree–Fock ones.", "energies": "Single points on those structures in def2-TZVPD, with no counterpoise correction. ωB97M-V is the main method, and each molecule has the spin that is lowest in it. Open shells are unrestricted, and so is a singlet saddle, pair's complex or molecule with a partly filled d shell, where ωB97X-D3(BJ) finds that lower. Those states were tested for stability only in that functional, from which the others start. The d⁰ molecules of Cr, Ru and Os were tested too, unless a doubt says otherwise, but are taken as open shells only where all four functionals prefer that by 8 kJ/mol or more, since exact exchange favours it. Other singlet molecules are restricted and untested. r²SCAN has no exact exchange, and usually puts barriers too low. Spin–orbit coupling is left out, but for the levels of free O, OH and halogen atoms, which are from separate first-order PBE0 runs in our DFT code.", "CCSD(T)": "On restricted Hartree–Fock orbitals with a frozen core, in def2-TZVPP, plus MP2's change on going to def2-QZVPP. It isn't extrapolated to a complete basis. Transition metals' outer s and p shells, and the d shells of Ga to Br and In to I, are correlated in these valence bases with no counterpoise correction, which overbinds their saddles and complexes (by up to 26 kJ/mol, or 39%, in a few tests in MP2).", "thermal_terms": "Ideal gases at 1 bar, of rigid rotors with unscaled harmonic vibrations, each in one conformer. The entropy of modes under about 100 cm⁻¹ is damped by Grimme's formula. All the methods share these terms.", "rates": "Transition-state theory from the free reactants over each saddle, with Eckart's tunnelling. That is in series with their meeting, as hard spheres 5 Å across, and with the products' parting, by detailed balance with such a meeting (or for a single product, with its falling apart at kT/h). They're forward rates, in the limit of high pressure, with any complex in a steady state. An error of 10 kJ/mol changes one eightfold at 300 °C. The shared entropies' error can be tenfold too, and isn't in the spread."}, "known_errors": ["Against measurements on small molecules, ωB97M-V missed three of our five marks. Its reaction enthalpies are off by 7 kJ/mol on average (8%) in 27 cases with no transition metal, which passed, and by 20 (24%) in 14 with one, which missed. Its 16 rates of abstraction are off threefold on average, which passed. Its 12 other rates are off twentyfold, and their changes between like cases by 106%, which missed. The worst are its only two of transition metals: Ti(NMe2)4 with NH3 is ten million times too slow, for no known reason, and Fe(CO)4 with H2, which changes spin, 20,000 times too fast. Its 20 activation energies are off by 7 kJ/mol (42%), which missed. In that order CCSD(T), which lacks that Ti case, is off by 6%, 16%, elevenfold, eightfold and 21%. Four more cases have no calculated rate. Nearly all the rates are of silanes and germanes, and none is of Mo, W, Ru, Rh or Ir, nor of an exchange between centres, a silylation, an addition to an oxo or a transfer of O.", "In 47 random cases with a rate, most of them small, a separate search from other random starts gave one over ten times higher in 1 (2%), by 300,000 times, and over ten times lower in 2.", "DFT refines only the potential's lowest saddle for a stage, unless that fails. "], "molecules": {"TiCpCl3": {"spin": "singlet", "reacting_bonds": ["Ti–Cl 2.21 Å, order 1.14"], "dipole_D": 4.82, "symmetry_number": 1}, "SiCl3": {"spin": "doublet", "dipole_D": 0.59, "symmetry_number": 3}, "TiCpCl2": {"spin": "doublet", "dipole_D": 3.92, "symmetry_number": 1}, "SiCl4": {"spin": "singlet", "reacting_bonds": ["Si–Cl 2.02 Å, order 1.25"], "charges_e": ["Si +0.34"], "dipole_D": 0.01, "symmetry_number": 12}}, "reaction_enthalpy_at_298_K_kJ_mol": {"ωB97M-V": -138.7, "PW6B95-D3(BJ)": -109.3, "PBE0-D3(BJ)": -104.6, "r²SCAN-D4": -71.5, "CCSD(T)": -104.2, "range": "67.2 kJ/mol, 64% of their mean size", "signs": "agree"}, "of_which_zero_point_kJ_mol": -0.3, "reaction_entropy_at_298_K_J_mol_K": -17.9, "ωB97M-V_reaction_free_energy_at_1_bar_kJ_mol": {"100 °C": -131.9, "200 °C": -129.8, "300 °C": -127.7, "400 °C": -125.6}, "paths": [{"whole_spin": "doublet", "tries": 208, "path": "The lowest found. A lower one may exist.", "stages": [{"saddle_between": "the reactants' complex and the products' complex, by descents in DFT", "imaginary_mode_cm-1": "34i", "enthalpy_over_the_free_reactants_at_298_K_kJ_mol": {"ωB97M-V": -16.8, "PW6B95-D3(BJ)": -25.7, "PBE0-D3(BJ)": -22.5, "r²SCAN-D4": -15.0, "range": "10.7 kJ/mol, 54% of their mean size", "signs": "agree"}, "of_which_zero_point_kJ_mol": 2.4, "entropy_at_298_K_J_mol_K": -198.3, "parting": ["Ti–Cl 2.24 Å, order 1.07"], "forming": ["Si–Cl 3.15 Å, order 0.08"], "other_bonds_between_the_two": ["Ti–Si 3.28 Å, order 0.20"], "charge_on_the_first_reactants_atoms_e": 0.02, "spin_on_them": 0.27, "structure_Å": "Ti 0.00 0.00 0.00; C -1.86 1.38 -0.26; H -2.23 1.57 -1.26; C -0.86 2.13 0.40; H -0.33 2.99 0.00; C -0.62 1.52 1.66; H 0.10 1.87 2.40; C -1.47 0.40 1.78; H -1.49 -0.31 2.61; C -2.22 0.30 0.58; H -2.92 -0.50 0.33; Cl 0.16 -2.08 0.79; Cl 2.00 0.96 -0.32; Cl -0.43 -0.52 -2.11; Cl 0.96 -1.00 4.19; Si 2.00 -0.27 2.59; Cl 2.81 1.52 3.18; Cl 3.51 -1.53 2.11"}], "lowest_complexes_found": [{"what": "the reactants' complex", "enthalpy_over_the_free_reactants_at_298_K_kJ_mol": {"ωB97M-V": -21.4, "PW6B95-D3(BJ)": -24.0, "PBE0-D3(BJ)": -22.7, "r²SCAN-D4": -17.4, "range": "6.6 kJ/mol, 31% of their mean size", "signs": "agree"}, "entropy_at_298_K_J_mol_K": -178.6, "parting": ["Ti–Cl 2.22 Å, order 1.08"], "forming": ["Si–Cl 3.27 Å, order 0.06"], "charge_on_the_first_reactants_atoms_e": 0.07, "spin_on_them": 0.09}]}], "rates": {"°C": [100, 200, 300, 400], "log10_rate_constant_cm3_per_molecule_and_s": {"ωB97M-V": [-14.6, -15.0, -15.3, -15.5], "PW6B95-D3(BJ)": [-13.3, -14.0, -14.5, -14.8], "PBE0-D3(BJ)": [-13.8, -14.4, -14.8, -15.0], "r²SCAN-D4": [-14.8, -15.2, -15.4, -15.6], "range": [1.5, 1.2, 0.9, 0.8]}, "ωB97M-V_log10_chance_per_collision": [-5.0, -5.4, -5.8, -6.0], "ωB97M-V_limited_at_300_°C_by": "a saddle", "ωB97M-V_tunnelling_factor_at_the_highest_saddle": [1.0, 1.0, 1.0, 1.0]}, "doubts": ["Some of these results are doubtful; see the notes after them."], "notes_on_the_results": {"doubts": ["Its highest saddle lies below the free reactants in electronic energy, where transition-state theory overstates the rate. No barrier was sought on the way into the complex before it."]}, "run_times": ["search over shapes, conformers and spins, with the learned potential OrbMol-v2, 4 runs (4 to 14 atoms): 10 to 53 s each on 4 vCPUs (AMD EPYC, Intel Xeon).", "ωB97X-D3(BJ) relaxations and vibrations, and single points in four functionals, in PySCF, 3 runs (5 to 14 atoms): 105 to 989 s each on 8 vCPUs (AMD EPYC).", "ωB97X-D3(BJ) relaxations and vibrations, and single points in four functionals, in PySCF (4 atoms): 217 s on 4 vCPUs (AMD EPYC).", "search for a reaction's path, with the learned potential OrbMol-v2, 2 runs (18 atoms): 636 to 641 s each on 16 vCPUs (AMD EPYC).", "ωB97X-D3(BJ) saddle search and vibrations, and single points in four functionals, in PySCF (18 atoms): 16,285 s on 16 vCPUs (AMD EPYC).", "ωB97X-D3(BJ) relaxation of a complex, its vibrations, and single points in four functionals, in PySCF (18 atoms): 6,802 s on 16 vCPUs (AMD EPYC).", "CCSD(T) in a triple-zeta basis, and MP2 in that and a quadruple-zeta one, in PySCF, 2 runs (13 to 14 atoms): 2,905 to 15,247 s each on 32 vCPUs (AMD EPYC).", "CCSD(T) in a triple-zeta basis, and MP2 in that and a quadruple-zeta one, in PySCF, 2 runs (4 to 5 atoms): 164 to 302 s each on 8 vCPUs (AMD EPYC)."]}